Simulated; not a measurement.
{"property": "segregation of a dopant, solute or vacancy to a planar fault", "host": "Nb", "host_structure": "bcc", "fault": "top of the slip by 1/2[1 -1 1] on (1 1 0)", "guest": "Sn on a site of Nb", "series": ["Guests on sites of Nb at the top of the slip by 1/2[1 -1 1] on (1 1 0) in bcc Nb"], "definition": "A segregation energy is that of the cell with the guest at a site, less that with it at the reference, 10.6 Å from the fault's middle. A negative one means that the fault binds the guest. The crystal has slipped by 0.50 of the vector, where its energy is highest, so a negative one lowers the barrier to slip.", "method": "r²SCAN, with plane waves and PAW, in a fixed periodic cell of 108 sites, in which the faults lie 21 Å apart and the guest 9.3 Å from its images. The learned potential PET-MAD, which knows no charge, relaxed 15 starts, with the guest or its neighbours pushed off each site. r²SCAN relaxed every atom, from each ideal site, keeping each start's symmetry, with each atomic plane's centre held sideways. The plane waves faded out smoothly about a cutoff of 330 eV, with Gaussian smearing of 0.2 eV, and energies are taken to zero width. It was relaxed on 4×3×1 k-points, and its energy is on 7×6×2 (generalised). The DFT code's search for lower electronic states ran on each final structure, on the coarser mesh, and included magnetic ones. PBEsol and RPBE repeated the main sites as single points on r²SCAN's structures, at 300 and 300 eV. The structures were scaled by 0.991 for PBEsol and 1.008 for RPBE, which brings the pure host to that functional's own volume. There is no spin–orbit coupling, and no vibration or temperature. Neighbours are listed out to 3.49 Å, or to 1.22 times the nearest one's distance if that is more.", "known_errors": "These segregation energies haven't been checked against measurements. Wider or longer cells, or denser k-meshes, moved the energies of ten substitutional solutes in nonmagnetic elemental metals by 0.005 eV (5%) on average, and at most by 0.02. Larger cells weren't tried in compounds. A search with three times the starts and no symmetry changed one of 13 cases drawn at random, none of them an interstitial, by over 0.01 eV. That was Ni in TiN, by 0.06, which can leave its site in several directions. A metal's expansion is an estimate, corrected by the finer mesh's stress and a guessed stiffness, and can differ by 0.05 Å from its relaxed structure's.", "segregation_energy_on_the_site_nearest_the_fault's_middle_eV": {"r2SCAN": 0.054, "PBEsol": 0.018, "RPBE": 0.016}, "agreement": "The methods agree on the sign. They span 0.038, or 130% of their mean size.", "sites": [{"height_ang": -1.25, "segregation_energy_eV": {"r2SCAN": 0.054, "PBEsol": 0.018, "RPBE": 0.016}, "r2SCAN": {"without_the_guest": {"neighbours_ang": "4 Nb at 2.861, 2 Nb at 2.868, 2 Nb at 2.882, 2 Nb at 3.304, 2 Nb at 3.310", "bader_charge_e": -0.02}, "neighbours_ang": "1 Nb at 2.882, 1 Nb at 2.890, 4 Nb at 2.933, 1 Nb at 2.940, 1 Nb at 2.949, 1 Nb at 3.210, 3 Nb at 3.228", "move_off_the_site_ang": 0.11, "bader_charge_e": -0.91, "segregation_on_the_coarser_mesh_eV": 0.052}}, {"height_ang": -3.6, "segregation_energy_eV": {"r2SCAN": 0.167, "PBEsol": 0.161, "RPBE": 0.152}, "r2SCAN": {"without_the_guest": {"neighbours_ang": "2 Nb at 2.846, 4 Nb at 2.861, 2 Nb at 2.868, 2 Nb at 3.291, 2 Nb at 3.304, 2 Nb at 3.310", "bader_charge_e": 0.02}, "neighbours_ang": "1 Nb at 2.924, 2 Nb at 2.929, 2 Nb at 2.934, 1 Nb at 2.940, 2 Nb at 2.954, 1 Nb at 3.252, 1 Nb at 3.266, 2 Nb at 3.273, 2 Nb at 3.295", "move_off_the_site_ang": 0.0, "bader_charge_e": -0.9, "segregation_on_the_coarser_mesh_eV": 0.168}}, {"height_ang": -5.91, "segregation_energy_eV": {"r2SCAN": 0.09}, "r2SCAN": {"without_the_guest": {"neighbours_ang": "2 Nb at 2.846, 6 Nb at 2.862, 2 Nb at 3.291, 4 Nb at 3.305", "bader_charge_e": 0.01}, "neighbours_ang": "8 Nb at 2.935, 2 Nb at 3.277, 1 Nb at 3.280, 1 Nb at 3.286, 2 Nb at 3.293", "move_off_the_site_ang": 0.02, "bader_charge_e": -0.92, "segregation_on_the_coarser_mesh_eV": 0.096}}, {"height_ang": -8.25, "segregation_energy_eV": {"r2SCAN": -0.01}, "r2SCAN": {"without_the_guest": {"neighbours_ang": "8 Nb at 2.862, 6 Nb at 3.305", "bader_charge_e": 0.0}, "neighbours_ang": "7 Nb at 2.942, 1 Nb at 2.946, 2 Nb at 3.276, 3 Nb at 3.289, 1 Nb at 3.292", "move_off_the_site_ang": 0.0, "bader_charge_e": -0.92, "segregation_on_the_coarser_mesh_eV": 0.002}}, {"height_ang": -10.59, "role": "the reference", "stands_at_eV": 0.0, "r2SCAN": {"without_the_guest": {"neighbours_ang": "8 Nb at 2.861, 6 Nb at 3.304", "bader_charge_e": 0.0}, "neighbours_ang": "4 Nb at 2.941, 4 Nb at 2.945, 2 Nb at 3.276, 4 Nb at 3.284", "move_off_the_site_ang": 0.0, "bader_charge_e": -0.92}}], "change_in_the_fault's_energy_for_each_percent_of_those_sites_mJ_per_m2": {"about": "It's an estimate for dilute guests spread at random, with no segregation. One part sums the energies on the 6 atomic planes of Nb nearest the fault, and is uncertain by about 1.2, from the reference alone. The other is from the fault's own stress, as each per cent changes the lattice by +0.054%, taken as alike along all axes.", "r2SCAN": 13.9, "its_parts": {"from_the_sites": 12.9, "from_the_lattice": 1.0}}, "relaxation_volume_at_the_reference_from_the_cell's_pressure_r2SCAN_ang3": 2.9, "clean_fault_r2SCAN": {"energy_mJ_per_m2": 670, "expansion_along_the_normal_ang": 0.15, "volume_for_each_site_ang3": 18.16}, "perfect_crystal_r2SCAN": {"space_group": "Im-3m (229)", "unstrained_cell_to_which_the_indices_refer": {"a_ang": 3.304, "b_ang": 3.304, "c_ang": 3.304, "alpha": 90.0, "beta": 90.0, "gamma": 90.0}, "bulk_modulus_at_fixed_shape_and_sites_GPa": 174}, "structures_r2SCAN": {"about": "The atoms are those nearest the guest, in Å from it, with z along the fault's normal.", "cell_ang": [[7.629, -5.395, 0.0], [1.907, 10.79, 0.0], [-1.431, 0.0, 21.181]], "at_a_height_of_-1.25_ang": ["Sn 0.000 0.000 0.000", "Nb -1.008 -1.365 -2.329", "Nb 1.010 1.392 -2.322", "Nb -2.929 0.083 0.109", "Nb 0.953 -2.771 0.130", "Nb 1.426 0.063 2.564", "Nb 2.933 -0.059 0.103", "Nb -1.434 -0.016 2.566", "Nb -0.950 2.789 0.145", "Nb -1.895 -2.588 0.117", "Nb 1.901 -1.346 -2.232", "Nb 1.891 2.614 0.120", "Nb -1.897 1.367 -2.228", "Nb -0.480 -2.736 2.647", "Nb 0.476 2.770 2.657", "Nb 2.371 -2.654 2.621", "Nb -2.383 2.678 2.630", "Nb 0.001 0.013 -4.581", "Nb -0.008 -4.033 -2.215", "Nb 0.004 4.058 -2.213", "Nb -3.845 -1.326 -2.247", "Nb 3.835 1.352 -2.251", "Nb -3.811 2.712 0.122", "Nb -4.280 0.010 2.625", "Nb -3.332 -2.721 2.621", "Nb 3.346 2.738 2.620", "Nb 0.475 -1.318 4.945", "Nb -0.486 1.346 4.950"], "at_the_reference": ["Sn 0.000 0.000 0.000", "Nb 0.982 1.379 -2.403", "Nb -0.982 -1.379 2.403", "Nb 0.984 1.382 2.404", "Nb -0.984 -1.382 -2.404", "Nb -0.976 2.779 -0.001", "Nb 2.945 -0.001 -0.003", "Nb 0.976 -2.779 0.001", "Nb -2.945 0.001 0.003", "Nb 1.895 2.672 -0.003", "Nb -1.895 -2.672 0.003", "Nb -1.894 1.344 2.321", "Nb 1.894 -1.344 -2.321", "Nb -1.894 1.342 -2.324", "Nb 1.894 -1.342 2.324", "Nb 3.815 -2.697 0.000", "Nb -0.003 4.050 2.347", "Nb -0.002 4.048 -2.352", "Nb 3.821 1.343 2.347", "Nb -3.821 -1.343 -2.347", "Nb 0.002 -4.048 2.352", "Nb 0.003 -4.050 -2.347", "Nb 3.821 1.345 -2.350", "Nb -3.821 -1.345 2.350", "Nb 0.003 0.000 -4.685", "Nb -0.003 0.000 4.685"]}, "run_times": ["r²SCAN relaxation of the perfect crystal, in the DFT code (1 atoms): 10 s on 8 vCPUs (AMD EPYC).", "r²SCAN single points of the perfect crystal, in the DFT code (9 atoms): 92 s on 8 vCPUs (AMD EPYC).", "r²SCAN relaxations and single points along a slip, in the DFT code (9 atoms): 544 s on 16 vCPUs (AMD EPYC).", "a search of a guest's sites and forms on the learned potential PET-MAD (108 atoms): 25 s on 16 vCPUs (Intel Xeon).", "r²SCAN runs of the wide cell without a guest, in the DFT code, 2 runs (108 atoms): 269 to 439 s each on 16 vCPUs (AMD EPYC, AMD EPYC 9755).", "r²SCAN relaxation and single point of a guest at one site, in the DFT code, 5 runs (108 atoms): 1,031 to 1,427 s each on 16 vCPUs (AMD EPYC, Intel Xeon).", "PBEsol search for the perfect crystal's volume, in the DFT code (1 atoms): 4 s on 8 vCPUs (AMD EPYC).", "PBEsol single points on r²SCAN's structures, in the DFT code, 3 runs (108 atoms): 420 to 678 s each on 16 vCPUs (AMD EPYC, Intel Xeon).", "RPBE search for the perfect crystal's volume, in the DFT code (1 atoms): 4 s on 8 vCPUs (AMD EPYC).", "RPBE single points on r²SCAN's structures, in the DFT code, 3 runs (108 atoms): 404 to 725 s each on 16 vCPUs (AMD EPYC, AMD EPYC 9755)."]}